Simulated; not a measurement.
{"property": "energy of a planar fault", "host": "InP", "host_structure": "zinc-blende", "fault": "antiphase boundary on (1 1 2)", "series": ["The antiphase boundary on (1 1 2) in zinc-blende crystals", "Planar faults in zinc-blende InP"], "definition": "The energy is the excess over the perfect crystal, for each unit of the fault's area. The two elements change places across the boundary, so that as built like atoms bond, as many of each. The cell's two boundaries aren't equivalent, and the energy is their mean. As it relaxed, its two sides moved 0.6 Å sideways from the ideal structure's.", "method": "r²SCAN, with plane waves and PAW, in a periodic cell of 100 atoms with no vacuum, and two boundaries in its 60 Å. The learned potential PET-MAD relaxed 4 shaken starts, and 4 in cells doubled in the plane. r²SCAN relaxed the ideal structure, the potential's lowest and a shake of the best, with the atoms and the cell's third vector free. No atom was added or removed. The plane waves faded out smoothly about a cutoff of 360 eV, with Gaussian smearing of 0.01 eV, and energies are taken to zero width. It was relaxed on 7×3×1 k-points, and its energy is on 11×5×1. The DFT code's search for lower electronic states ran on each final structure, and included magnetic ones. HSE06, PBEsol and LDA repeated it as single points on r²SCAN's structures, at 300, 300 and 300 eV. The structures were scaled by 0.995 for PBEsol and 0.987 for LDA, which brings the pure host to that functional's own volume. HSE06 took the coarser mesh, and its energies add r²SCAN's change from that to the finer one. There is no spin–orbit coupling, and no vibration or temperature. Neighbours are listed out to 3.12 Å, or to 1.22 times the nearest one's distance if that is more.", "known_errors": "Boundaries of this sort haven't been checked against measurements. Cells half as long again moved 14 faults' energies by 1.2 mJ/m² (0.5%) on average, and at most by 9 (2.5%). A search with about three times the starts changed none of 19 boundaries drawn at random.", "doubts": ["Some of these results are doubtful; see the notes after them."], "fault_energy_mJ_per_m2": {"r2SCAN": 734, "HSE06": 770, "PBEsol": 601, "LDA": 598}, "agreement": "The methods agree on the sign. They span 172, or 25% of their mean size.", "at_the_fault_r2SCAN": {"energy_for_each_cell_of_the_plane_meV": 1958.7, "area_of_that_cell_ang2": 42.73, "on_the_coarser_mesh_mJ_per_m2": 735, "expansion_along_the_normal_ang": -0.012, "nearest_inequivalent_atoms": [{"element": "In", "height_ang": -2.92, "neighbours_ang": "1 P at 2.556, 2 P at 2.580, 1 P at 2.640", "bader_charge_e": 0.97, "moment_muB": -0.0}, {"element": "In", "height_ang": -2.89, "neighbours_ang": "1 P at 2.537, 1 P at 2.560, 2 P at 2.601", "bader_charge_e": 0.96, "moment_muB": 0.0}, {"element": "P", "height_ang": -1.91, "neighbours_ang": "1 In at 2.524, 2 In at 2.561, 1 In at 2.570", "bader_charge_e": -0.97, "moment_muB": -0.01}, {"element": "In", "height_ang": -1.88, "neighbours_ang": "3 P at 2.568, 1 In at 2.785", "bader_charge_e": 0.69, "moment_muB": -0.0}, {"element": "In", "height_ang": -1.68, "neighbours_ang": "1 P at 2.555, 3 P at 2.576", "bader_charge_e": 0.94, "moment_muB": 0.0}, {"element": "P", "height_ang": -1.66, "neighbours_ang": "1 P at 2.212, 1 In at 2.574, 2 In at 2.601", "bader_charge_e": -0.66, "moment_muB": 0.0}, {"element": "In", "height_ang": -0.68, "neighbours_ang": "1 P at 2.514, 1 P at 2.558, 2 In at 2.745", "bader_charge_e": 0.41, "moment_muB": 0.0}, {"element": "In", "height_ang": -0.64, "neighbours_ang": "2 P at 2.561, 1 P at 2.625, 1 In at 2.785", "bader_charge_e": 0.68, "moment_muB": -0.0}, {"element": "P", "height_ang": -0.5, "neighbours_ang": "1 P at 2.212, 1 In at 2.558, 2 In at 2.577", "bader_charge_e": -0.65, "moment_muB": 0.0}, {"element": "P", "height_ang": -0.44, "neighbours_ang": "2 P at 2.318, 1 In at 2.625, 1 In at 2.640", "bader_charge_e": -0.44, "moment_muB": -0.08}]}, "starts_on_the_coarser_mesh_r2SCAN": [{"start": "the ideal structure", "atoms": 100, "energy_mJ_per_m2": 736, "sideways_move_from_the_ideal_ang": 0.57, "ended": "as the one given"}, {"start": "the potential's lowest", "atoms": 100, "energy_mJ_per_m2": 736, "sideways_move_from_the_ideal_ang": 0.57}, {"start": "a shake of the best", "atoms": 100, "energy_mJ_per_m2": 736, "sideways_move_from_the_ideal_ang": 0.57}], "perfect_crystal_r2SCAN": {"space_group": "F-43m (216)", "unstrained_cell_to_which_the_indices_refer": {"a_ang": 5.907, "b_ang": 5.907, "c_ang": 5.907, "alpha": 90.0, "beta": 90.0, "gamma": 90.0}, "bulk_modulus_at_fixed_shape_and_sites_GPa": 68, "unstrained_gap_eV": 1.03, "atoms": [{"element": "In", "neighbours_ang": "4 P at 2.558", "bader_charge_e": 0.98}, {"element": "P", "neighbours_ang": "4 In at 2.558", "bader_charge_e": -0.98}]}, "structure_r2SCAN": {"space_group": "P2_1/m (11)", "cell_ang": [[4.177, 0.0, 0.0], [0.0, 10.231, 0.0], [0.0, 3.258, 60.263]], "atoms_ang": ["In 2.088 6.661 0.591", "P 2.088 4.104 0.547", "In 0.000 3.251 1.767", "P 0.000 0.693 1.773", "In 2.088 10.068 2.987", "P 2.088 7.510 2.996", "In 0.000 6.662 4.230", "P 0.000 4.105 4.161", "In 2.088 3.251 5.374", "P 2.088 0.693 5.378", "In 0.000 10.065 6.590", "P 0.000 7.509 6.640", "In 2.088 6.658 7.883", "P 2.088 4.105 7.765", "In 0.000 3.251 8.973", "P 0.000 0.691 8.978", "In 2.088 10.059 10.182", "P 2.088 7.502 10.308", "In 0.000 6.634 11.550", "P 0.000 4.085 11.362", "In 2.088 3.242 12.595", "P 2.088 0.672 12.561", "In 0.000 10.146 13.836", "P 0.000 7.529 14.034", "P 2.088 7.044 14.916", "In 2.088 4.427 15.115", "P 0.000 3.670 16.390", "In 0.000 11.331 16.356", "P 2.088 10.488 17.589", "In 2.088 7.939 17.400", "P 0.000 7.072 18.642", "In 0.000 4.515 18.769", "P 2.088 3.651 19.973", "In 2.088 11.322 19.978", "P 0.000 10.468 21.186", "In 0.000 7.915 21.068", "P 2.088 7.065 22.310", "In 2.088 4.508 22.361", "P 0.000 3.649 23.573", "In 0.000 11.322 23.576", "P 2.088 10.468 24.789", "In 2.088 7.911 24.721", "P 0.000 7.063 25.955", "In 0.000 4.506 25.963", "P 2.088 3.649 27.178", "In 2.088 11.322 27.184", "P 0.000 10.470 28.403", "In 0.000 7.913 28.359", "P 2.088 7.063 29.589", "In 2.088 4.505 29.568", "P 0.000 3.649 30.781", "In 0.000 11.322 30.800", "P 2.088 10.471 32.026", "In 2.088 7.914 31.992", "P 0.000 7.064 33.221", "In 0.000 4.506 33.169", "P 2.088 3.649 34.375", "In 2.088 11.322 34.426", "P 0.000 10.471 35.660", "In 0.000 7.915 35.624", "P 2.088 7.067 36.857", "In 2.088 4.509 36.757", "P 0.000 3.647 37.948", "In 0.000 11.324 38.064", "P 2.088 10.475 39.319", "In 2.088 7.920 39.263", "P 0.000 7.067 40.497", "In 0.000 4.511 40.320", "P 2.088 3.676 41.505", "In 2.088 11.379 41.715", "P 0.000 10.439 42.948", "In 0.000 7.865 42.925", "P 2.088 6.921 44.104", "In 2.088 4.369 43.922", "In 0.000 3.231 45.291", "P 0.000 10.910 45.109", "In 2.088 9.966 46.288", "P 2.088 7.392 46.265", "In 0.000 6.453 47.499", "P 0.000 3.924 47.708", "In 2.088 3.089 48.893", "P 2.088 10.764 48.716", "In 0.000 9.911 49.950", "P 0.000 7.356 49.894", "In 2.088 6.507 51.150", "P 2.088 3.954 51.265", "In 0.000 3.091 52.456", "P 0.000 10.765 52.356", "In 2.088 9.917 53.589", "P 2.088 7.360 53.553", "In 0.000 6.509 54.787", "P 0.000 3.951 54.838", "In 2.088 3.094 56.044", "P 2.088 10.767 55.992", "In 0.000 9.917 57.221", "P 0.000 7.360 57.187", "In 2.088 6.509 58.413", "P 2.088 3.951 58.432", "In 0.000 3.095 59.645", "P 0.000 10.768 59.624"]}, "notes_on_the_results": {"doubts": ["The two unlike boundaries charge each other, so that in r²SCAN an electron's potential energy changes by about 1.5 eV from one to the other. So the energy depends on their spacing, and no band edges are given, as the cell's aren't a lone boundary's."]}, "run_times": ["r²SCAN relaxation of the perfect crystal, in the DFT code (2 atoms): 7 s on 8 vCPUs (AMD EPYC).", "a search of a boundary's structures on the learned potential PET-MAD (100 atoms): 115 s on 16 vCPUs (AMD EPYC).", "r²SCAN relaxation of a fault, with single points of it and of the perfect crystal, in the DFT code (100 atoms): 4,344 s on 16 vCPUs (AMD EPYC).", "HSE06 single points on r²SCAN's structures, in the DFT code (100 atoms): 1,386 s on 32 vCPUs (Intel Xeon).", "PBEsol search for the perfect crystal's volume, in the DFT code (2 atoms): 4 s on 8 vCPUs (AMD EPYC).", "PBEsol single points on r²SCAN's structures, in the DFT code, 2 runs (100 atoms): 172 to 530 s each on 16 vCPUs (AMD EPYC, Intel Xeon 6975P-C).", "LDA search for the perfect crystal's volume, in the DFT code (2 atoms): 4 s on 8 vCPUs (AMD EPYC).", "LDA single points on r²SCAN's structures, in the DFT code, 2 runs (100 atoms): 142 to 473 s each on 16 vCPUs (Intel Xeon 6975P-C)."]}